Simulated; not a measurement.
{"reaction": "Pt(CH3)2 + N2O → PtO(CH3)2 + N2", "what": "Oxidation in the gas: N2O gives its O to the metal.", "about": "One reaction of two uncharged molecules in the gas. The first is a precursor for atomic layer or chemical vapour deposition, a fragment of one or the product of its earlier exchanges, and the other a co-reactant, etchant, by-product or radical that it may meet. Such reactions run where doses overlap, and are only analogues of those on a surface. The reaction was listed by rule, so the same pair may react faster in another way, and its molecules may never have been made. Each is taken as a monomer, though some, such as BH3 and many of Al's, dimerise. Formulas show which atoms are joined, and no multiple bonds.", "method": {"program": "PySCF 2.15.1, in Gaussian basis sets with density fitting. Elements beyond Kr have scalar-relativistic core potentials, and lighter ones no relativity.", "search": "The learned potential OrbMol-v2 searched each molecule's shapes, conformers and spins. It sought the path from random guesses with the bonds half made, and by drawing the free molecules together, and followed each saddle down on both sides. Isomers of one complex are taken to interconvert freely.", "structures": "The lowest few forms of each molecule and the lowest path's saddles were relaxed in ωB97X-D3(BJ), in def2-TZVP with def2-SVP on C and H. So were that path's intermediates, and the reactants' complex and the deepest one where the potential binds them by over 34 kJ/mol, in one whole spin. That functional also gave the harmonic vibrations (by finite differences), the dipoles, the Mayer bond orders and the Hirshfeld charges, whose free atoms are spherical, spin-restricted Hartree–Fock ones.", "energies": "Single points on those structures in def2-TZVPD, with no counterpoise correction. ωB97M-V is the main method, and each molecule has the spin that is lowest in it. Open shells are unrestricted, and so is a singlet saddle, pair's complex or molecule with a partly filled d shell, where ωB97X-D3(BJ) finds that lower. Those states were tested for stability only in that functional, from which the others start. The d⁰ molecules of Cr, Ru and Os were tested too, unless a doubt says otherwise, but are taken as open shells only where all four functionals prefer that by 8 kJ/mol or more, since exact exchange favours it. Other singlet molecules are restricted and untested. r²SCAN has no exact exchange, and usually puts barriers too low. Spin–orbit coupling is left out, but for the levels of free O, OH and halogen atoms, which are from separate first-order PBE0 runs in our DFT code.", "CCSD(T)": "On restricted Hartree–Fock orbitals with a frozen core, in def2-TZVPP, plus MP2's change on going to def2-QZVPP. It isn't extrapolated to a complete basis. Transition metals' outer s and p shells, and the d shells of Ga to Br and In to I, are correlated in these valence bases with no counterpoise correction, which overbinds their saddles and complexes (by up to 26 kJ/mol, or 39%, in a few tests in MP2).", "thermal_terms": "Ideal gases at 1 bar, of rigid rotors with unscaled harmonic vibrations, each in one conformer. The entropy of modes under about 100 cm⁻¹ is damped by Grimme's formula. All the methods share these terms.", "rates": "Transition-state theory from the free reactants over each saddle, with Eckart's tunnelling. That is in series with their meeting, as hard spheres 5 Å across, and with the products' parting, by detailed balance with such a meeting (or for a single product, with its falling apart at kT/h). They're forward rates, in the limit of high pressure, with any complex in a steady state. An error of 10 kJ/mol changes one eightfold at 300 °C. The shared entropies' error can be tenfold too, and isn't in the spread."}, "known_errors": ["Against measurements on small molecules, ωB97M-V missed three of our five marks. Its reaction enthalpies are off by 7 kJ/mol on average (8%) in 27 cases with no transition metal, which passed, and by 20 (24%) in 14 with one, which missed. Its 16 rates of abstraction are off threefold on average, which passed. Its 12 other rates are off twentyfold, and their changes between like cases by 106%, which missed. The worst are its only two of transition metals: Ti(NMe2)4 with NH3 is ten million times too slow, for no known reason, and Fe(CO)4 with H2, which changes spin, 20,000 times too fast. Its 20 activation energies are off by 7 kJ/mol (42%), which missed. In that order CCSD(T), which lacks that Ti case, is off by 6%, 16%, elevenfold, eightfold and 21%. Four more cases have no calculated rate. Nearly all the rates are of silanes and germanes, and none is of Mo, W, Ru, Rh or Ir, nor of an exchange between centres, a silylation, an addition to an oxo or a transfer of O.", "In 47 random cases with a rate, most of them small, a separate search from other random starts gave one over ten times higher in 1 (2%), by 300,000 times, and over ten times lower in 2.", "DFT refines only the potential's lowest saddle for a stage, unless that fails. "], "molecules": {"Pt(CH3)2": {"spin": "singlet", "charges_e": ["Pt +0.17"], "dipole_D": 0.38, "symmetry_number": 2}, "N2O": {"spin": "singlet", "reacting_bonds": ["N–O 1.18 Å, order 1.74"], "charges_e": ["N +0.22"], "dipole_D": 0.16, "symmetry_number": 1}, "PtO(CH3)2": {"spin": "singlet", "other_spins_over_it_kJ_mol": {"triplet": {"ωB97M-V": 22.5, "PW6B95-D3(BJ)": 17.2, "PBE0-D3(BJ)": 13.4, "r²SCAN-D4": 12.8}}, "reacting_bonds": ["Pt–O 1.73 Å, order 1.66"], "charges_e": ["Pt +0.48"], "dipole_D": 4.01, "symmetry_number": 1}, "N2": {"spin": "singlet", "dipole_D": 0.0, "symmetry_number": 2}}, "reaction_enthalpy_at_298_K_kJ_mol": {"ωB97M-V": -87.5, "PW6B95-D3(BJ)": -66.0, "PBE0-D3(BJ)": -54.2, "r²SCAN-D4": -79.3, "CCSD(T)": -118.4, "range": "64.2 kJ/mol, 79% of their mean size", "signs": "agree"}, "of_which_zero_point_kJ_mol": -5.5, "reaction_entropy_at_298_K_J_mol_K": -3.4, "ωB97M-V_reaction_free_energy_at_1_bar_kJ_mol": {"100 °C": -86.5, "200 °C": -86.6, "300 °C": -87.0, "400 °C": -87.5}, "paths": [{"whole_spin": "singlet", "tries": 616, "path": "The lowest found. A lower one may exist.", "stages": [{"saddle_between": "the reactants' complex and the products' complex, by descents in DFT", "imaginary_mode_cm-1": "824i", "enthalpy_over_the_free_reactants_at_298_K_kJ_mol": {"ωB97M-V": 106.0, "PW6B95-D3(BJ)": 107.6, "PBE0-D3(BJ)": 109.9, "r²SCAN-D4": 75.9, "CCSD(T)": 88.1, "range": "34.0 kJ/mol, 35% of their mean size", "signs": "agree"}, "of_which_zero_point_kJ_mol": -5.5, "entropy_at_298_K_J_mol_K": -126.0, "parting": ["N–O 1.56 Å, order 0.65"], "forming": ["Pt–O 1.96 Å, order 0.73"], "other_bonds_between_the_two": ["Pt–N 3.13 Å, order 0.14"], "charge_on_the_first_reactants_atoms_e": 0.06, "structure_Å": "Pt 0.00 0.00 0.00; C 1.32 -1.07 -1.07; H 1.78 -0.41 -1.83; H 0.79 -1.88 -1.60; H 2.13 -1.51 -0.47; C 1.46 0.92 0.99; H 1.01 1.63 1.70; H 2.06 0.18 1.54; H 2.10 1.46 0.27; N -1.97 2.70 2.06; N -2.05 1.67 1.66; O -1.47 0.28 1.27"}]}], "rates": {"°C": [100, 200, 300, 400], "log10_rate_constant_cm3_per_molecule_and_s": {"ωB97M-V": [-27.7, -24.5, -22.4, -20.9], "PW6B95-D3(BJ)": [-27.9, -24.7, -22.5, -21.0], "PBE0-D3(BJ)": [-28.2, -24.9, -22.7, -21.2], "r²SCAN-D4": [-23.5, -21.2, -19.6, -18.5], "CCSD(T)": [-25.2, -22.5, -20.8, -19.5], "range": [4.7, 3.7, 3.1, 2.7]}, "ωB97M-V_log10_chance_per_collision": [-18.3, -15.1, -13.1, -11.6], "ωB97M-V_limited_at_300_°C_by": "a saddle", "ωB97M-V_tunnelling_factor_at_the_highest_saddle": [1.6, 1.3, 1.2, 1.1]}, "doubts": ["N2O's saddles are easily missed. In 49 such reactions of carbonyls, half as many tries again raised three rates (6%) by two to six powers of ten, so a far faster path may exist."], "run_times": ["search over shapes, conformers and spins, with the learned potential OrbMol-v2, 4 runs (2 to 10 atoms): 12 to 46 s each on 4 vCPUs (AMD EPYC, Intel Xeon).", "ωB97X-D3(BJ) relaxations and vibrations, and single points in four functionals, in PySCF, 2 runs (9 to 10 atoms): 113 to 553 s each on 8 vCPUs (AMD EPYC).", "ωB97X-D3(BJ) relaxations and vibrations, and single points in four functionals, in PySCF, 2 runs (2 to 3 atoms): 9 to 39 s each on 4 vCPUs (AMD EPYC).", "search for a reaction's path, with the learned potential OrbMol-v2, 3 runs (12 atoms): 452 to 680 s each on 16 vCPUs (AMD EPYC, Intel Xeon).", "ωB97X-D3(BJ) saddle search and vibrations, and single points in four functionals, in PySCF (12 atoms): 987 s on 8 vCPUs (AMD EPYC).", "CCSD(T) in a triple-zeta basis, and MP2 in that and a quadruple-zeta one, in PySCF (12 atoms): 938 s on 16 vCPUs (AMD EPYC).", "CCSD(T) in a triple-zeta basis, and MP2 in that and a quadruple-zeta one, in PySCF, 2 runs (9 to 10 atoms): 255 to 493 s each on 8 vCPUs (AMD EPYC, Intel Xeon).", "CCSD(T) in a triple-zeta basis, and MP2 in that and a quadruple-zeta one, in PySCF, 2 runs (2 to 3 atoms): 11 to 19 s each on 4 vCPUs (AMD EPYC)."]}